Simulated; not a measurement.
{"title": "Br dissolved in Ru₂Al₃, between its sites and at its vacancies", "series": ["Br in intermetallic compounds, at vacancies", "Br in intermetallic compounds, between the sites", "Light impurities in Ru₂Al₃, at Al vacancies", "Light impurities in Ru₂Al₃, at Ru vacancies", "Light impurities in Ru₂Al₃, between the sites"], "method": "Plane-wave PAW DFT in VASP 6.6.1, in a neutral periodic cell of the ideal crystal, of fixed size, with no spin–orbit coupling. The supercells have no spin, though PBEsol tested the guest's main structures for a moment. The learned potentials PET-MAD-S 1.6 and PET-OMat-S 1.0 proposed structures and shaped the optimiser's steps, and give none of the values. r²SCAN relaxed them with quicker settings: a coarse 2×2×2 k-mesh, a smearing of 0.2 eV, a cutoff of 400 eV, and softer PAW datasets, some with fewer semicore shells. Those also gave the guest's force constants, by central differences with the host held still. Its final energies are single points at 500 eV, with the recommended or harder datasets, on a 5×5×5 mesh in the coarse mesh's density (Harris's energy), extrapolated from a smearing of 0.1 eV to none. For those each structure was given any symmetry that it had within 0.1 Å, and stretched to those datasets' lattice, which was relaxed at 800 eV. r²SCAN+rVV10, PBEsol and RPBE gave single points at those structures on the coarse mesh, stretched to each one's own lattice (for r²SCAN+rVV10 only to first order, by the pressure), and take r²SCAN's correction for the mesh and its force constants. Each relaxed its own gases and elements.", "search": "Each potential relaxed the guest from starts all over the crystal and within 2.8 Å of each vacancy, and shook the lowest forms. Forms with a neighbour of another element in the vacancy, and the guest at that neighbour's site, were also sought. r²SCAN screened the unlike low ones by single points, and relaxed the likeliest. A lower form can be missed, and the guest meets no other defect or guest. Twenty random cases were searched again, harder and from another seed but with the same potentials. They gave no lower interstitial, and one trap that was 0.04 eV lower. ", "definitions": "A solution energy is that of putting one guest atom in the crystal, in the lowest form found, and is positive where that costs energy. It's static unless it has the zero-point energies, of the guest and the gas alone. At a vacancy the guest may take the empty site or lie beside it, and the removed atom joins its own pure element (face-centred cubic Al; hexagonal close-packed Ru), so those energies are lower in a crystal that is poor in that element, and the sites are not for one equilibrium. A binding energy is that gained when an interstitial guest meets a vacancy that is already there. A solubility is the guests per host atom in equilibrium with 1 bar of each named gas, for an ideal gas and guests that don't meet. Above about −2 it only says how far the guest's activity must fall for the solution to be dilute, and any compound that the guest forms with the host would cap it. Values at a temperature count the guest's own harmonic vibrations and its equivalent places, but not the host's vibrations, expansion, melting or changes of phase, which can be worth a decade or two. A relaxation volume is the defect's swelling of the crystal at a fixed shape: the rise in the cell's pressure times its volume, over the bulk modulus for an even scaling of the perfect crystal. A free crystal's can differ much where the crystal is anisotropic or its atoms shift under pressure, and a small one even in sign. The strain energy is roughly what the even swelling would release, and hasn't been taken off.", "known_errors": "We found no sound measurement for this sort of guest and host, so these values are unchecked. In tests, a still finer mesh moved solution and binding energies by up to 0.07 eV (6%) in eight cases, harder datasets at 600 eV by up to 0.04 eV (1%) in six, and a self-consistent density moved five solution energies by up to 0.03 eV (1%). Seventeen metals' vacancies were within 3% of a second program's. The fine mesh's own correction can be 0.6 eV (20 to 60%), so the other methods, which borrow it, aren't wholly independent. The cell's size wasn't tested. Relaxation volumes come from the coarse mesh, and were up to 12% off for five interstitials, and probably about 20% for copper's vacancy, though one doubtful test gave 50%.", "doubts": ["Some of these results are doubtful; see the notes after them."], "host": {"name": "Ru₂Al₃", "structure": "Os₂Al₃ type", "space_group": "I4/mmm (139)", "r²SCAN lattice constants, Å": [3.077, 3.077, 14.277], "r²SCAN bulk modulus, under a uniform stretch with no relaxation, GPa": 199, "supercell": "125 sites, about 13 Å or more from their images", "formation energy, eV per atom": {"r²SCAN": -0.78, "r²SCAN+rVV10": -0.76, "PBEsol": -0.67, "RPBE": -0.68}, "r²SCAN mean Bader charges, e": {"Ru": -2.85, "Al": 1.9}}, "forms": {"as an interstitial": {"solution energy, eV": {"from Br₂ gas": {"static": {"r²SCAN": 6.27, "r²SCAN+rVV10": 6.14, "PBEsol": 5.69, "RPBE": 6.19}, "with zero-point energies": {"r²SCAN": 6.31, "r²SCAN+rVV10": 6.18, "PBEsol": 5.73, "RPBE": 6.23}}, "from HBr, leaving H₂": {"static": {"r²SCAN": 6.81, "r²SCAN+rVV10": 6.67, "PBEsol": 6.22, "RPBE": 6.67}, "with zero-point energies": {"r²SCAN": 6.83, "r²SCAN+rVV10": 6.69, "PBEsol": 6.24, "RPBE": 6.69}}}, "agreement": "r²SCAN, r²SCAN+rVV10, PBEsol and RPBE put the static solution energy from Br₂ gas from 5.69 to 6.27 eV, a spread of 9% of r²SCAN's value.", "log₁₀ of the solubility in this form": {"under Br₂": {"100 °C": {"r²SCAN": -90.8, "r²SCAN+rVV10": -89.0, "PBEsol": -82.9, "RPBE": -89.7}, "400 °C": {"r²SCAN": -52.8, "r²SCAN+rVV10": -51.8, "PBEsol": -48.5, "RPBE": -52.2}, "800 °C": {"r²SCAN": -35.2, "r²SCAN+rVV10": -34.5, "PBEsol": -32.4, "RPBE": -34.8}}, "under HBr and H₂": {"100 °C": {"r²SCAN": -98.5, "r²SCAN+rVV10": -96.6, "PBEsol": -90.5, "RPBE": -96.6}, "400 °C": {"r²SCAN": -57.3, "r²SCAN+rVV10": -56.2, "PBEsol": -52.8, "RPBE": -56.2}, "800 °C": {"r²SCAN": -38.1, "r²SCAN+rVV10": -37.5, "PBEsol": -35.3, "RPBE": -37.4}}}, "r²SCAN's lowest form": {"form": "The guest lies 1.54 Å from the nearest site, which is one of Al. Sites with no atom of their own within 0.7 Å: Al (1.5 Å from the guest), Al (1.5 Å from the guest). An atom of Al (2.3 Å from the guest) lies off the sites, or shares one. An atom of Al (2.3 Å from the guest) lies off the sites, or shares one.", "guest's nearest atoms' distances, Å": {"Al": [2.26, 2.26], "Ru": [2.34, 2.34, 2.34, 2.34]}, "guest's Bader charge, e": -0.81, "guest's Bader volume, Å³": 16.1, "quanta of the guest's vibrations, meV": [31, 33, 35], "relaxation volume, Å³": 29.1, "strain energy of the fixed cell, eV": 0.31, "atoms around the guest (x y z from it, Å)": "Al 0.00 2.26 0.00; Al 0.00 -2.26 0.00; Ru -1.62 0.00 -1.69; Ru 1.62 0.00 -1.69; Ru -1.62 0.00 1.69; Ru 1.62 0.00 1.69; Al 0.00 1.63 -2.85; Al 0.00 -1.63 -2.85; Al 0.00 1.63 2.85; Al 0.00 -1.63 2.85; Al -3.10 1.60 0.00; Al 3.10 1.60 0.00; Al -3.10 -1.60 0.00; Al 3.10 -1.60 0.00"}}, "at the Al vacancy": {"site": "Al has 2 kinds of site, and its lowest vacancy found is on the Wyckoff site 4e with or without the guest.", "lone vacancy's formation energy, eV": {"r²SCAN": 3.29, "r²SCAN+rVV10": 3.36, "PBEsol": 3.15, "RPBE": 2.9}, "solution energy, with the making of the vacancy, eV": {"from Br₂ gas": {"static": {"r²SCAN": 3.52, "r²SCAN+rVV10": 3.3, "PBEsol": 2.72, "RPBE": 3.51}, "with zero-point energies": {"r²SCAN": 3.55, "r²SCAN+rVV10": 3.33, "PBEsol": 2.75, "RPBE": 3.54}}, "from HBr, leaving H₂": {"static": {"r²SCAN": 4.06, "r²SCAN+rVV10": 3.83, "PBEsol": 3.25, "RPBE": 3.99}, "with zero-point energies": {"r²SCAN": 4.07, "r²SCAN+rVV10": 3.84, "PBEsol": 3.26, "RPBE": 4.0}}}, "binding energy, eV": {"static": {"r²SCAN": 6.04, "r²SCAN+rVV10": 6.2, "PBEsol": 6.13, "RPBE": 5.58}, "with zero-point energies": {"r²SCAN": 6.05, "r²SCAN+rVV10": 6.21, "PBEsol": 6.13, "RPBE": 5.59}}, "agreement": "r²SCAN, r²SCAN+rVV10, PBEsol and RPBE put the static binding energy from 5.58 to 6.20 eV, a spread of 10% of r²SCAN's value.", "log₁₀ of the vacancies per host atom that would trap half of the guests": {"100 °C": {"r²SCAN": -82.3, "r²SCAN+rVV10": -84.4, "PBEsol": -83.4, "RPBE": -76.0}, "400 °C": {"r²SCAN": -45.9, "r²SCAN+rVV10": -47.1, "PBEsol": -46.5, "RPBE": -42.4}, "800 °C": {"r²SCAN": -29.0, "r²SCAN+rVV10": -29.8, "PBEsol": -29.4, "RPBE": -26.9}}, "in r²SCAN": {"form": "The guest is on a site of Al, 0.09 Å from its centre.", "guest's nearest atoms' distances, Å": {"Ru": [2.43, 2.43, 2.43, 2.43, 3.0], "Al": [2.82, 2.82, 2.82, 2.82, 2.82]}, "guest's Bader charge, e": -0.54, "guest's Bader volume, Å³": 16.2, "quanta of the guest's vibrations, meV": [25, 27, 27], "relaxation volume, Å³": 5.7, "strain energy of the fixed cell, eV": 0.01, "atoms around the guest (x y z from it, Å)": "Ru 1.52 -1.52 1.14; Ru -1.52 -1.52 1.14; Ru 1.52 1.52 1.14; Ru -1.52 1.52 1.14; Al -1.58 1.58 -1.72; Al 1.58 1.58 -1.72; Al -1.58 -1.58 -1.72; Al 1.58 -1.58 -1.72; Al 0.00 0.00 2.82; Ru 0.00 0.00 -3.00; Al 3.16 0.00 -0.12; Al -3.16 0.00 -0.12; Al 0.00 -3.16 -0.12; Al 0.00 3.16 -0.12"}}, "at the Ru vacancy": {"lone vacancy's formation energy, eV": {"r²SCAN": 2.67, "r²SCAN+rVV10": 2.72, "PBEsol": 2.42, "RPBE": 2.34}, "solution energy, with the making of the vacancy, eV": {"from Br₂ gas": {"static": {"r²SCAN": 4.44, "r²SCAN+rVV10": 4.21, "PBEsol": 3.6, "RPBE": 4.45}, "with zero-point energies": {"r²SCAN": 4.47, "r²SCAN+rVV10": 4.24, "PBEsol": 3.63, "RPBE": 4.48}}, "from HBr, leaving H₂": {"static": {"r²SCAN": 4.98, "r²SCAN+rVV10": 4.75, "PBEsol": 4.13, "RPBE": 4.93}, "with zero-point energies": {"r²SCAN": 5.0, "r²SCAN+rVV10": 4.76, "PBEsol": 4.14, "RPBE": 4.94}}}, "binding energy, eV": {"static": {"r²SCAN": 4.5, "r²SCAN+rVV10": 4.65, "PBEsol": 4.51, "RPBE": 4.08}, "with zero-point energies": {"r²SCAN": 4.5, "r²SCAN+rVV10": 4.66, "PBEsol": 4.52, "RPBE": 4.08}}, "agreement": "r²SCAN, r²SCAN+rVV10, PBEsol and RPBE put the static binding energy from 4.08 to 4.65 eV, a spread of 13% of r²SCAN's value.", "log₁₀ of the vacancies per host atom that would trap half of the guests": {"100 °C": {"r²SCAN": -61.3, "r²SCAN+rVV10": -63.4, "PBEsol": -61.6, "RPBE": -55.7}, "400 °C": {"r²SCAN": -34.3, "r²SCAN+rVV10": -35.4, "PBEsol": -34.4, "RPBE": -31.1}, "800 °C": {"r²SCAN": -21.7, "r²SCAN+rVV10": -22.5, "PBEsol": -21.8, "RPBE": -19.8}}, "in r²SCAN": {"form": "The guest is on a site of Al, 0.11 Å from its centre. An atom of Al (3.2 Å from the guest) stands on a site of Ru.", "guest's nearest atoms' distances, Å": {"Ru": [2.41, 2.41, 2.41, 2.41], "Al": [2.79, 2.85, 2.85, 2.85, 2.85]}, "guest's Bader charge, e": -0.58, "guest's Bader volume, Å³": 16.6, "quanta of the guest's vibrations, meV": [27, 28, 28], "relaxation volume, Å³": 9.4, "strain energy of the fixed cell, eV": 0.03, "atoms around the guest (x y z from it, Å)": "Ru -1.52 1.52 1.11; Ru 1.52 1.52 1.11; Ru -1.52 -1.52 1.11; Ru 1.52 -1.52 1.11; Al 0.00 0.00 2.79; Al 1.63 -1.63 -1.67; Al -1.63 -1.63 -1.67; Al 1.63 1.63 -1.67; Al -1.63 1.63 -1.67; Al 0.00 3.16 -0.13; Al -3.16 0.00 -0.13; Al 3.16 0.00 -0.13; Al 0.00 -3.16 -0.13; Al 0.00 0.00 -3.19"}}}, "notes_on_the_results": {"doubts": ["The fixed cell holds 0.31 eV of strain with the lowest interstitial, and in a larger one its energy would probably be lower by half of that or more."]}, "run_times": ["a perfect crystal, relaxed in r²SCAN in VASP, 4 runs (1 to 5 atoms): 50 to 1,360 s each on 32 vCPUs (AMD EPYC).", "a perfect crystal, relaxed in PBEsol in VASP, 3 runs (1 to 5 atoms): 27 to 375 s each on 32 vCPUs (AMD EPYC).", "a perfect crystal, relaxed in RPBE in VASP, 3 runs (1 to 5 atoms): 27 to 685 s each on 32 vCPUs (AMD EPYC).", "a perfect crystal, relaxed in r²SCAN+rVV10 in VASP, 3 runs (1 to 5 atoms): 52 to 811 s each on 32 vCPUs (AMD EPYC, Intel Xeon).", "a reference gas, relaxed in r²SCAN in VASP, with its vibrations, 3 runs (2 atoms): 171 to 225 s each on 16 vCPUs (AMD EPYC).", "a reference gas, relaxed in PBEsol in VASP, with its vibrations, 3 runs (2 atoms): 78 to 195 s each on 16 vCPUs (AMD EPYC).", "a reference gas, relaxed in RPBE in VASP, with its vibrations, 3 runs (2 atoms): 80 to 177 s each on 16 vCPUs (AMD EPYC).", "a reference gas, relaxed in r²SCAN+rVV10 in VASP, with its vibrations, 3 runs (2 atoms): 389 to 766 s each on 16 vCPUs (AMD EPYC).", "single points in r²SCAN and r²SCAN+rVV10 in VASP, with Bader charges by critic2, and r²SCAN's levels on the fine mesh, 12 runs (124 to 126 atoms): 1,997 to 8,317 s each on 32 vCPUs (AMD EPYC, Intel Xeon).", "a PBEsol single point in VASP, on the coarse mesh, 12 runs (124 to 126 atoms): 555 to 975 s each on 16 vCPUs (AMD EPYC, Intel Xeon).", "a RPBE single point in VASP, on the coarse mesh, 12 runs (124 to 126 atoms): 545 to 1,158 s each on 16 vCPUs (AMD EPYC, Intel Xeon).", "a search for forms and paths with the learned potential PET-MAD-S 1.6, which only proposes structures (126 atoms): 637 s on 8 vCPUs (Intel Xeon).", "a search for forms and paths with the learned potential PET-OMat-S 1.0, which only proposes structures (126 atoms): 463 s on 8 vCPUs (AMD EPYC).", "the choice of the next runs, with any further paths from the learned potential PET-MAD-S 1.6, 5 runs: 1 to 4 s each on 4 vCPUs (AMD EPYC, Intel Xeon).", "a r²SCAN single point in VASP, to screen a proposed structure, 31 runs (124 to 126 atoms): 461 to 1,940 s each on 16 vCPUs (AMD EPYC, Intel Xeon).", "a r²SCAN relaxation in VASP, with the guest's force constants, 4 runs (125 to 126 atoms): 2,113 to 3,126 s each on 32 vCPUs (AMD EPYC, Intel Xeon).", "a r²SCAN search for a saddle in VASP, with the guest's force constants and a descent to its ends, 6 runs (126 atoms): 3,269 to 13,616 s each on 32 vCPUs (AMD EPYC, Intel Xeon).", "PBEsol single points in VASP, with and without spin, 4 runs (125 to 126 atoms): 1,327 to 2,093 s each on 16 vCPUs (AMD EPYC, Intel Xeon).", "a search for single sites' forms with the learned potential PET-MAD-S 1.6, which only proposes structures, 2 runs (124 atoms): 373 to 546 s each on 4 vCPUs (AMD EPYC).", "a search for single sites' forms with the learned potential PET-OMat-S 1.0, which only proposes structures, 2 runs (124 atoms): 271 to 340 s each on 4 vCPUs (AMD EPYC).", "a r²SCAN relaxation in VASP, 3 runs (124 atoms): 877 to 1,024 s each on 32 vCPUs (AMD EPYC).", "a search for the guest's forms at a vacancy with the learned potential PET-MAD-S 1.6, which only proposes structures, 4 runs (125 atoms): 251 to 333 s each on 8 vCPUs (AMD EPYC).", "a search for the guest's forms at a vacancy with the learned potential PET-OMat-S 1.0, which only proposes structures, 2 runs (125 atoms): 116 to 144 s each on 8 vCPUs (AMD EPYC, Intel Xeon)."]}